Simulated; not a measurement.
{"series": "Selective deposition: MoO₂Cl₂ [dichlorodioxomolybdenum] on a layer of each inhibitor on bare Co(0001)", "what_changes": "the inhibitor", "about": "These values are gathered from the members' own records, and the series may have further members that aren't given here. A pair of members is compared in the methods that have both. The methods disagree on it if two put it in opposite orders, each by more than any stated margin, and it's otherwise too close to tell if one is within that margin. Signs are counted likewise. A percentage is null where the mean size is within the margin. Agreement between methods doesn't show that they're right.", "quantities": [{"quantity": "the whole precursor's adsorption energy on the full layer, in eV", "methods_and_checks": ["Plane-wave PAW DFT on slabs in the DFT code. Learned potentials proposed the structures, r²SCAN+rVV10 converged them, and any other method is a single point on those. Energies have no zero-point terms. Each member has the fastest of its searched reactions, by transition-state theory at 250 °C and 10 Pa, so the sort can change along the series. A product can fall back until its by-product leaves, or until a further step uses it up, which is assumed to take a second. An H atom that splits off an arriving molecule on a metal is assumed not to return. The layer is one packing in a small periodic cell, on an ideal slab, and a missing molecule repeats in every cell. A real layer has a range of gaps, and boundaries and dirt, and can spread aside to make room. A co-reactant can also change it, as by hydrolysing a silane's remaining ligands. So these numbers don't say whether a real film grows. No barrier in a layer has been checked against a measurement. Forty cases on layers were searched again, from another seed and with twice the effort. In r²SCAN+rVV10, 76 bound states moved by 0.06 eV on average (5% of the binding), and three were lower by 0.2 to 0.9 eV. 126 reactions' tops moved by 0.15 eV (13% of their mean distance from the gas's level): 12 were lower by 0.2 to 1.3 eV, and 14 higher by 0.2 to 1.0. So the fastest rate at 250 °C moved over a hundredfold on 17 of 75 faces. Both searches share their potentials and their rules for sites, and can miss the same path. These are calculated steps on ideal slabs, and no forecast of whether or where a film grows, even where the methods agree. A rule that we built on such steps called 22 of 50 published cases of selective deposition rightly (44%), where always saying “no selectivity” gets 25."], "members": [{"member": "AcOH [acetic acid]", "note": "It's held by a transfer of charge, with no bond, and so this depends on its coverage.", "r²SCAN+rVV10": -0.78, "rev-vdW-DF2": -0.6, "optB88-vdW": -0.74}, {"member": "BuPO₃H₂ [butylphosphonic acid]", "r²SCAN+rVV10": -0.42, "rev-vdW-DF2": -0.37, "optB88-vdW": -0.5}, {"member": "BuSH [butanethiol]", "r²SCAN+rVV10": -0.54, "rev-vdW-DF2": -0.45, "optB88-vdW": -0.58}, {"member": "EtOH [ethanol]", "note": "It binds more strongly beyond a barrier to its entry. It's held by a transfer of charge, with no bond, and so this depends on its coverage.", "r²SCAN+rVV10": -0.82, "rev-vdW-DF2": -0.69, "optB88-vdW": -0.87}, {"member": "Hacac [acetylacetone (enol)]", "note": "It's held by a transfer of charge, with no bond, and so this depends on its coverage.", "r²SCAN+rVV10": -0.73, "rev-vdW-DF2": -0.44, "optB88-vdW": -0.61}, {"member": "Si(nPr)(OMe)₃ [trimethoxy(propyl)silane]", "r²SCAN+rVV10": -3.0, "rev-vdW-DF2": -2.53, "optB88-vdW": -2.67}, {"member": "SiMe₂(NMe₂)₂ [bis(dimethylamino)dimethylsilane]", "note": "No sound bound state of the whole precursor was found, but a pose reacted as DFT relaxed it."}, {"member": "SiMe₃(NMe₂) [(dimethylamino)trimethylsilane]", "r²SCAN+rVV10": -2.78, "rev-vdW-DF2": -2.37, "optB88-vdW": -2.49}, {"member": "aniline", "r²SCAN+rVV10": -1.93, "rev-vdW-DF2": -1.35, "optB88-vdW": -1.36}, {"member": "hexyne [3-hexyne]", "r²SCAN+rVV10": -0.84, "rev-vdW-DF2": -0.38, "optB88-vdW": -0.48}]}, {"quantity": "the energy of the fastest reaction's top on the full layer, from the reactants, in eV", "methods_and_checks": ["Plane-wave PAW DFT on slabs in the DFT code. Learned potentials proposed the structures, r²SCAN+rVV10 converged them, and any other method is a single point on those. Energies have no zero-point terms. Each member has the fastest of its searched reactions, by transition-state theory at 250 °C and 10 Pa, so the sort can change along the series. A product can fall back until its by-product leaves, or until a further step uses it up, which is assumed to take a second. An H atom that splits off an arriving molecule on a metal is assumed not to return. The layer is one packing in a small periodic cell, on an ideal slab, and a missing molecule repeats in every cell. A real layer has a range of gaps, and boundaries and dirt, and can spread aside to make room. A co-reactant can also change it, as by hydrolysing a silane's remaining ligands. So these numbers don't say whether a real film grows. No barrier in a layer has been checked against a measurement. Forty cases on layers were searched again, from another seed and with twice the effort. In r²SCAN+rVV10, 76 bound states moved by 0.06 eV on average (5% of the binding), and three were lower by 0.2 to 0.9 eV. 126 reactions' tops moved by 0.15 eV (13% of their mean distance from the gas's level): 12 were lower by 0.2 to 1.3 eV, and 14 higher by 0.2 to 1.0. So the fastest rate at 250 °C moved over a hundredfold on 17 of 75 faces. Both searches share their potentials and their rules for sites, and can miss the same path. These are calculated steps on ideal slabs, and no forecast of whether or where a film grows, even where the methods agree. A rule that we built on such steps called 22 of 50 published cases of selective deposition rightly (44%), where always saying “no selectivity” gets 25."], "members": [{"member": "AcOH [acetic acid]", "note": "[C₂H₃O₂]* + MoO₂Cl₂ → Cl* + [C₂H₃O₂]MoO₂Cl*, where the inhibitor's group is in square brackets. It rises to its products."}, {"member": "BuPO₃H₂ [butylphosphonic acid]", "note": "MoO₂Cl₂ → MoOCl₂* + O*. Somewhere on its path inhibitors have moved across the face, with no barrier calculated for that.", "r²SCAN+rVV10": 2.28, "rev-vdW-DF2": 4.01, "optB88-vdW": 3.94}, {"member": "BuSH [butanethiol]", "note": "MoO₂Cl₂ → MoOCl₂* + O*. Its top is a constrained structure, and no saddle. Somewhere on its path inhibitors have moved across the face, with no barrier calculated for that.", "r²SCAN+rVV10": 1.85, "rev-vdW-DF2": 2.32, "optB88-vdW": 2.18}, {"member": "EtOH [ethanol]", "note": "[C₂H₅O]* + MoO₂Cl₂ → Cl* + [C₂H₅O]MoO₂Cl, where the inhibitor's group is in square brackets. Its top is a constrained structure, and no saddle.", "r²SCAN+rVV10": -0.42, "rev-vdW-DF2": -0.04, "optB88-vdW": -0.3}, {"member": "Hacac [acetylacetone (enol)]", "note": "MoO₂Cl₂ → MoOCl₂* + O*. Its top is a constrained structure, and no saddle. Somewhere on its path inhibitors have moved across the face, with no barrier calculated for that.", "r²SCAN+rVV10": -0.12, "rev-vdW-DF2": 0.46, "optB88-vdW": 0.29}, {"member": "Si(nPr)(OMe)₃ [trimethoxy(propyl)silane]", "note": "MoO₂Cl₂ → its products* (Mo–Cl parted). It's taken to have no barrier, which DFT didn't test."}, {"member": "aniline", "note": "MoO₂Cl₂ → MoO₂Cl* + Cl*. Its top is a constrained structure, and no saddle. Somewhere on its path inhibitors have moved across the face, with no barrier calculated for that.", "r²SCAN+rVV10": -2.64, "rev-vdW-DF2": -2.24, "optB88-vdW": -2.64}, {"member": "hexyne [3-hexyne]", "note": "No attack on the inhibitor was searched, since none of the usual sorts suits it and this precursor. The products of scission of its Mo–Cl bond didn't keep their bonds as DFT relaxed them. The products of scission of its Mo–O bond didn't keep their bonds as DFT relaxed them."}]}, {"quantity": "the whole precursor's adsorption energy on the layer with one molecule missing, in eV", "methods_and_checks": ["Plane-wave PAW DFT on slabs in the DFT code. Learned potentials proposed the structures, r²SCAN+rVV10 converged them, and any other method is a single point on those. Energies have no zero-point terms. Each member has the fastest of its searched reactions, by transition-state theory at 250 °C and 10 Pa, so the sort can change along the series. A product can fall back until its by-product leaves, or until a further step uses it up, which is assumed to take a second. An H atom that splits off an arriving molecule on a metal is assumed not to return. The layer is one packing in a small periodic cell, on an ideal slab, and a missing molecule repeats in every cell. A real layer has a range of gaps, and boundaries and dirt, and can spread aside to make room. A co-reactant can also change it, as by hydrolysing a silane's remaining ligands. So these numbers don't say whether a real film grows. No barrier in a layer has been checked against a measurement. Forty cases on layers were searched again, from another seed and with twice the effort. In r²SCAN+rVV10, 76 bound states moved by 0.06 eV on average (5% of the binding), and three were lower by 0.2 to 0.9 eV. 126 reactions' tops moved by 0.15 eV (13% of their mean distance from the gas's level): 12 were lower by 0.2 to 1.3 eV, and 14 higher by 0.2 to 1.0. So the fastest rate at 250 °C moved over a hundredfold on 17 of 75 faces. Both searches share their potentials and their rules for sites, and can miss the same path. These are calculated steps on ideal slabs, and no forecast of whether or where a film grows, even where the methods agree. A rule that we built on such steps called 22 of 50 published cases of selective deposition rightly (44%), where always saying “no selectivity” gets 25."], "members": [{"member": "AcOH [acetic acid]", "r²SCAN+rVV10": -1.68, "rev-vdW-DF2": -1.24, "optB88-vdW": -1.38}, {"member": "BuPO₃H₂ [butylphosphonic acid]", "note": "It binds more strongly beyond a barrier to its entry.", "r²SCAN+rVV10": -0.65, "rev-vdW-DF2": -0.67, "optB88-vdW": -0.91}, {"member": "BuSH [butanethiol]", "r²SCAN+rVV10": -2.11, "rev-vdW-DF2": -1.71, "optB88-vdW": -1.83}, {"member": "EtOH [ethanol]", "r²SCAN+rVV10": -2.49, "rev-vdW-DF2": -1.9, "optB88-vdW": -2.04}, {"member": "Hacac [acetylacetone (enol)]", "r²SCAN+rVV10": -2.51, "rev-vdW-DF2": -2.04, "optB88-vdW": -2.13}, {"member": "Si(nPr)(OMe)₃ [trimethoxy(propyl)silane]", "r²SCAN+rVV10": -2.88, "rev-vdW-DF2": -2.34, "optB88-vdW": -2.4}, {"member": "SiMe₃(NMe₂) [(dimethylamino)trimethylsilane]", "r²SCAN+rVV10": -2.83, "rev-vdW-DF2": -2.48, "optB88-vdW": -2.57}, {"member": "aniline", "r²SCAN+rVV10": -2.94, "rev-vdW-DF2": -2.66, "optB88-vdW": -2.71}, {"member": "hexyne [3-hexyne]", "r²SCAN+rVV10": -2.71, "rev-vdW-DF2": -2.31, "optB88-vdW": -2.4}]}, {"quantity": "the energy of the fastest reaction's top on the layer with one molecule missing, from the reactants, in eV", "methods_and_checks": ["Plane-wave PAW DFT on slabs in the DFT code. Learned potentials proposed the structures, r²SCAN+rVV10 converged them, and any other method is a single point on those. Energies have no zero-point terms. Each member has the fastest of its searched reactions, by transition-state theory at 250 °C and 10 Pa, so the sort can change along the series. A product can fall back until its by-product leaves, or until a further step uses it up, which is assumed to take a second. An H atom that splits off an arriving molecule on a metal is assumed not to return. The layer is one packing in a small periodic cell, on an ideal slab, and a missing molecule repeats in every cell. A real layer has a range of gaps, and boundaries and dirt, and can spread aside to make room. A co-reactant can also change it, as by hydrolysing a silane's remaining ligands. So these numbers don't say whether a real film grows. No barrier in a layer has been checked against a measurement. Forty cases on layers were searched again, from another seed and with twice the effort. In r²SCAN+rVV10, 76 bound states moved by 0.06 eV on average (5% of the binding), and three were lower by 0.2 to 0.9 eV. 126 reactions' tops moved by 0.15 eV (13% of their mean distance from the gas's level): 12 were lower by 0.2 to 1.3 eV, and 14 higher by 0.2 to 1.0. So the fastest rate at 250 °C moved over a hundredfold on 17 of 75 faces. Both searches share their potentials and their rules for sites, and can miss the same path. These are calculated steps on ideal slabs, and no forecast of whether or where a film grows, even where the methods agree. A rule that we built on such steps called 22 of 50 published cases of selective deposition rightly (44%), where always saying “no selectivity” gets 25."], "members": [{"member": "AcOH [acetic acid]", "note": "MoO₂Cl₂ → MoO₂Cl* + Cl*. Somewhere on its path inhibitors have moved across the face, with no barrier calculated for that.", "r²SCAN+rVV10": -1.62, "rev-vdW-DF2": -1.07, "optB88-vdW": -1.17}, {"member": "BuPO₃H₂ [butylphosphonic acid]", "note": "[C₄H₉O₃P]H* + MoO₂Cl₂ → [C₄H₉O₃P]MoOCl₂(OH)*, where the inhibitor's group is in square brackets. Its top is a constrained structure, and no saddle.", "r²SCAN+rVV10": -0.08, "rev-vdW-DF2": 0.24, "optB88-vdW": -0.07}, {"member": "BuSH [butanethiol]", "note": "[C₄H₉S]* + MoO₂Cl₂ → Cl* + [C₄H₉S]MoO₂Cl*, where the inhibitor's group is in square brackets. It rises to its products."}, {"member": "EtOH [ethanol]", "note": "MoO₂Cl₂ → MoO₂Cl* + Cl*. It's taken to have no barrier, which DFT didn't test."}, {"member": "Hacac [acetylacetone (enol)]", "note": "MoO₂Cl₂ → its products* (Mo–Cl parted). It's taken to have no barrier, which DFT didn't test."}, {"member": "Si(nPr)(OMe)₃ [trimethoxy(propyl)silane]", "note": "MoO₂Cl₂ → MoO₂Cl* + Cl*. It's taken to have no barrier, which DFT didn't test."}, {"member": "SiMe₃(NMe₂) [(dimethylamino)trimethylsilane]", "note": "MoO₂Cl₂ → MoO₂Cl* + Cl*. It's taken to have no barrier, which DFT didn't test."}, {"member": "aniline", "note": "[C₆H₅N]H* + MoO₂Cl₂ → [C₆H₅N]MoOCl₂(OH)*, where the inhibitor's group is in square brackets, and the product has changes beyond this equation (1 Cl parted from the Mo). It's taken to have no barrier, which DFT didn't test. Somewhere on its path other bonds changed too, or an inhibitor was pushed up."}, {"member": "hexyne [3-hexyne]", "note": "MoO₂Cl₂ → its products* (Mo–Cl parted). It's taken to have no barrier, which DFT didn't test."}]}]}